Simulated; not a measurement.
{"reaction": "Rh(CH2CHCH2)(CO) + CH3CH2I → Rh(CH2CHCH2)(C2H5)I(CO)", "what": "Oxidative addition in the gas: the metal inserts into the C–I bond of CH3CH2I.", "abbreviations": {"CH2CHCH2": "allyl"}, "about": "One reaction of two uncharged molecules in the gas. The first is a precursor for atomic layer or chemical vapour deposition, a fragment of one or the product of its earlier exchanges, and the other a co-reactant, etchant, by-product or radical that it may meet. Such reactions run where doses overlap, and are only analogues of those on a surface. The reaction was listed by rule, so the same pair may react faster in another way, and its molecules may never have been made. Each is taken as a monomer, though some, such as BH3 and many of Al's, dimerise. Formulas show which atoms are joined, and no multiple bonds.", "method": {"program": "PySCF 2.15.1, in Gaussian basis sets with density fitting. Elements beyond Kr have scalar-relativistic core potentials, and lighter ones no relativity.", "search": "The learned potential OrbMol-v2 searched each molecule's shapes, conformers and spins. It sought the path from random guesses with the bonds half made, and by drawing the free molecules together, and followed each saddle down on both sides. Isomers of one complex are taken to interconvert freely.", "structures": "The lowest few forms of each molecule and the lowest path's saddles were relaxed in ωB97X-D3(BJ), in def2-TZVP with def2-SVP on C and H. So were that path's intermediates, and the reactants' complex and the deepest one where the potential binds them by over 34 kJ/mol, in one whole spin. That functional also gave the harmonic vibrations (by finite differences), the dipoles, the Mayer bond orders and the Hirshfeld charges, whose free atoms are spherical, spin-restricted Hartree–Fock ones.", "energies": "Single points on those structures in def2-TZVPD, with no counterpoise correction. ωB97M-V is the main method, and each molecule has the spin that is lowest in it. Open shells are unrestricted, and so is a singlet saddle, pair's complex or molecule with a partly filled d shell, where ωB97X-D3(BJ) finds that lower. Those states were tested for stability only in that functional, from which the others start. The d⁰ molecules of Cr, Ru and Os were tested too, unless a doubt says otherwise, but are taken as open shells only where all four functionals prefer that by 8 kJ/mol or more, since exact exchange favours it. Other singlet molecules are restricted and untested. r²SCAN has no exact exchange, and usually puts barriers too low. Spin–orbit coupling is left out, but for the levels of free O, OH and halogen atoms, which are from separate first-order PBE0 runs in our DFT code.", "thermal_terms": "Ideal gases at 1 bar, of rigid rotors with unscaled harmonic vibrations, each in one conformer. The entropy of modes under about 100 cm⁻¹ is damped by Grimme's formula. All the methods share these terms.", "rates": "Transition-state theory from the free reactants over each saddle, with Eckart's tunnelling. That is in series with their meeting, as hard spheres 5 Å across, and with the products' parting, by detailed balance with such a meeting (or for a single product, with its falling apart at kT/h). They're forward rates, in the limit of high pressure, with any complex in a steady state. An error of 10 kJ/mol changes one eightfold at 300 °C. The shared entropies' error can be tenfold too, and isn't in the spread."}, "known_errors": ["Against measurements on small molecules, ωB97M-V missed three of our five marks. Its reaction enthalpies are off by 7 kJ/mol on average (8%) in 27 cases with no transition metal, which passed, and by 20 (24%) in 14 with one, which missed. Its 16 rates of abstraction are off threefold on average, which passed. Its 12 other rates are off twentyfold, and their changes between like cases by 106%, which missed. The worst are its only two of transition metals: Ti(NMe2)4 with NH3 is ten million times too slow, for no known reason, and Fe(CO)4 with H2, which changes spin, 20,000 times too fast. Its 20 activation energies are off by 7 kJ/mol (42%), which missed. In that order CCSD(T), which lacks that Ti case, is off by 6%, 16%, elevenfold, eightfold and 21%. Four more cases have no calculated rate. Nearly all the rates are of silanes and germanes, and none is of Mo, W, Ru, Rh or Ir, nor of an exchange between centres, a silylation, an addition to an oxo or a transfer of O.", "In 47 random cases with a rate, most of them small, a separate search from other random starts gave one over ten times higher in 1 (2%), by 300,000 times, and over ten times lower in 2.", "DFT refines only the potential's lowest saddle for a stage, unless that fails. "], "molecules": {"Rh(CH2CHCH2)(CO)": {"spin": "singlet", "charges_e": ["Rh +0.19"], "dipole_D": 1.87, "symmetry_number": 1}, "CH3CH2I": {"spin": "singlet", "reacting_bonds": ["C–I 2.13 Å, order 1.03"], "charges_e": ["C -0.08"], "dipole_D": 1.91, "symmetry_number": 1}, "Rh(CH2CHCH2)(C2H5)I(CO)": {"spin": "singlet", "reacting_bonds": ["Rh–C 2.04 Å, order 1.03", "Rh–I 2.61 Å, order 0.89"], "charges_e": ["Rh +0.34"], "dipole_D": 5.71, "symmetry_number": 1}}, "the_parted_bond_in_the_product": "C–I 3.43 Å, order 0.02", "reaction_enthalpy_at_298_K_kJ_mol": {"ωB97M-V": -134.4, "PW6B95-D3(BJ)": -130.6, "PBE0-D3(BJ)": -137.7, "r²SCAN-D4": -158.6, "range": "28.0 kJ/mol, 20% of their mean size", "signs": "agree"}, "of_which_zero_point_kJ_mol": 5.9, "reaction_entropy_at_298_K_J_mol_K": -182.5, "ωB97M-V_reaction_free_energy_at_1_bar_kJ_mol": {"100 °C": -65.7, "200 °C": -46.9, "300 °C": -28.3, "400 °C": -9.8}, "paths": [{"whole_spin": "singlet", "tries": 176, "path": "The lowest found. A lower one may exist.", "stages": [{"saddle_between": "the reactants' complex and the product, by descents on the potential, whose saddle is like this one", "imaginary_mode_cm-1": "178i", "enthalpy_over_the_free_reactants_at_298_K_kJ_mol": {"ωB97M-V": -30.0, "PW6B95-D3(BJ)": -32.9, "PBE0-D3(BJ)": -40.9, "r²SCAN-D4": -56.1, "range": "26.1 kJ/mol, 65% of their mean size", "signs": "agree"}, "of_which_zero_point_kJ_mol": 0.3, "entropy_at_298_K_J_mol_K": -189.6, "parting": ["C–I 2.34 Å, order 0.70"], "forming": ["Rh–C 2.28 Å, order 0.37", "Rh–I 2.64 Å, order 0.58"], "other_bonds_between_the_two": ["Rh–H 1.92 Å, order 0.17"], "charge_on_the_first_reactants_atoms_e": -0.01, "structure_Å": "Rh 0.00 0.00 0.00; C 0.13 -2.00 0.74; H 1.21 -2.18 0.83; H -0.46 -2.30 1.61; C -0.48 -2.01 -0.54; H -1.55 -2.21 -0.64; C 0.25 -1.42 -1.60; H 1.34 -1.57 -1.65; H -0.25 -1.27 -2.57; C -0.34 0.80 1.68; O -0.58 1.25 2.71; C 1.29 3.11 -0.44; H 0.87 3.18 0.58; H 0.88 3.93 -1.04; H 2.38 3.24 -0.36; C 1.00 1.75 -1.05; H 1.59 0.95 -0.50; H 1.29 1.67 -2.10; I -1.30 1.76 -1.47"}], "lowest_complexes_found": [{"what": "the reactants' complex", "enthalpy_over_the_free_reactants_at_298_K_kJ_mol": {"ωB97M-V": -100.6, "PW6B95-D3(BJ)": -98.8, "PBE0-D3(BJ)": -106.8, "r²SCAN-D4": -109.5, "range": "10.7 kJ/mol, 10% of their mean size", "signs": "agree"}, "entropy_at_298_K_J_mol_K": -170.9, "parting": ["C–I 2.13 Å, order 1.00"], "forming": ["Rh–C 3.75 Å, order 0.00", "Rh–I 2.58 Å, order 0.51"], "charge_on_the_first_reactants_atoms_e": -0.19}]}], "rates": {"°C": [100, 200, 300, 400], "log10_rate_constant_cm3_per_molecule_and_s": {"ωB97M-V": [-12.2, -12.9, -13.4, -13.7], "PW6B95-D3(BJ)": [-11.8, -12.6, -13.1, -13.5], "PBE0-D3(BJ)": [-10.7, -11.7, -12.4, -12.8], "r²SCAN-D4": [-9.6, -10.2, -11.0, -11.7], "range": [2.6, 2.7, 2.4, 2.0]}, "ωB97M-V_log10_chance_per_collision": [-2.6, -3.4, -3.9, -4.2], "ωB97M-V_limited_at_300_°C_by": "a saddle", "ωB97M-V_tunnelling_factor_at_the_highest_saddle": [1.0, 1.0, 1.0, 1.0]}, "doubts": ["A single product has to lose its energy in collisions, so at a reactor's low pressure the rate can be far lower, or the product may fall apart in another way.", "Only side-on paths were sought, and none by attack on the carbon's back or by radicals.", "Some of these results are doubtful; see the notes after them."], "notes_on_the_results": {"doubts": ["Its highest saddle lies below the free reactants in electronic energy, where transition-state theory overstates the rate. No barrier was sought on the way into the complex before it."]}, "run_times": ["search over shapes, conformers and spins, with the learned potential OrbMol-v2, 3 runs (8 to 19 atoms): 19 to 146 s each on 4 vCPUs (AMD EPYC, Intel Xeon).", "ωB97X-D3(BJ) relaxations and vibrations, and single points in four functionals, in PySCF, 2 runs (11 to 19 atoms): 436 to 2,688 s each on 8 vCPUs (AMD EPYC).", "ωB97X-D3(BJ) relaxations and vibrations, and single points in four functionals, in PySCF (8 atoms): 100 s on 4 vCPUs (AMD EPYC).", "search for a reaction's path, with the learned potential OrbMol-v2, 2 runs (19 atoms): 469 to 858 s each on 16 vCPUs (AMD EPYC).", "ωB97X-D3(BJ) saddle search and vibrations, and single points in four functionals, in PySCF (19 atoms): 2,063 s on 8 vCPUs (Intel Xeon).", "ωB97X-D3(BJ) relaxation of a complex, its vibrations, and single points in four functionals, in PySCF (19 atoms): 2,163 s on 8 vCPUs (Intel Xeon)."]}